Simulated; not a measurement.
{"series": "Bi clusters on Al(111)", "what_changes": "the number of atoms", "about": "These values are gathered from the members' own records, and the series may have further members that aren't given here. A pair of members is compared in the methods that have both. The methods disagree on it if two put it in opposite orders, each by more than any stated margin, and it's otherwise too close to tell if one is within that margin. Signs are counted likewise. A percentage is null where the mean size is within the margin. Agreement between methods doesn't show that they're right.", "quantities": [{"quantity": "binding of the last atom, against a lone adatom, in eV", "methods_and_checks": ["Slab DFT in our DFT code, on the lowest flat and heaped clusters that a search with learned potentials and DFT found. Each semilocal method relaxed those, and any hybrid's or VASP's values are single points. A positive binding is a gain. One that breaks or much stretches a bond of the slab counts as reacted, and is used only where no other was found, or where most clusters react. A cluster is heaped if an atom sits on top of others, or stands over 1.2 Å above one and clearly further from the slab, so an upright one counts. Any other is called flat, and can be tilted, puckered or even three-dimensional. Either may be a saddle. This method missed our own marks against measurements. In r²SCAN+rVV10, dimers' binding on metals had a median error of 47% (0.09 eV; always guessing the measured median gives 34%), too strong in 6 of 14, with the right sign in 10 of 11 changes over 0.1 eV. Lone atoms' binding, nearly all on metals, had a median error of 26% (0.53 eV; always guessing the measured median gives 15%), too strong in 21 of 26, with the right sign in 48 of 62 changes over 0.1 eV. Whether the flat cluster of six is the lower gave the observed wetting in 50 of 59 pairs, and wrongly said 'wets' in 9 and 'does not wet' in 0, while guessing that metals alone are wetted gets 50. No nitride, silica or passivated face was among these. The search can miss a form's lowest cluster, and the slab, its mesh or a sheet's cell can be too small. A search of twice the effort from another seed, on 25 random pairs whose surface mostly stays intact, ended over 0.1 eV lower for 8 of 129 structures and as much higher for 1 (by at most 1.2 eV, or 11% of that one's binding against free atoms). It found 6 forms that the first hadn't, and missed 3. With a denser mesh (and a metal one layer thicker) or a wider sheet, the binding per atom of 12 clusters of four against free atoms moved by at most 0.09 eV (2%). Heaped less flat moved by at most 0.11 eV (10% of its mean size), but for one case whose new search missed the lowest heap, by 2.0 eV."], "members": [{"member": "2 atoms", "r²SCAN+rVV10": -0.19, "RPBE": -0.23, "PBEsol": -0.14}, {"member": "3 atoms", "r²SCAN+rVV10": -0.16, "RPBE": -0.19, "PBEsol": -0.13}, {"member": "4 atoms", "r²SCAN+rVV10": -0.14, "RPBE": -0.25, "PBEsol": -0.12}, {"member": "5 atoms", "r²SCAN+rVV10": -0.06, "RPBE": -0.1, "PBEsol": -0.01}, {"member": "6 atoms", "r²SCAN+rVV10": -0.13, "RPBE": -0.33, "PBEsol": -0.15}], "agreement": {"margin": 0.05, "all methods": {"on_each_member's_sign": {"agree": 4, "disagree": 0, "too_close_to_tell": 1}, "on_each_pair's_order": {"agree": 4, "disagree": 1, "too_close_to_tell": 5}}, "RPBE against r²SCAN+rVV10": {"on_each_member's_sign": {"agree": 5, "disagree": 0}, "on_each_pair's_order": {"agree": 4, "disagree": 1, "too_close_to_tell": 5}, "mean_difference": -0.084, "mean_absolute_difference_as_percent_of_the_mean_size": 61.8, "mean_absolute_difference_in_changes_between_members_as_percent_of_their_mean_size": 141.4}, "PBEsol against r²SCAN+rVV10": {"on_each_member's_sign": {"agree": 4, "disagree": 0, "too_close_to_tell": 1}, "on_each_pair's_order": {"agree": 4, "disagree": 0, "too_close_to_tell": 6}, "mean_difference": 0.026, "mean_absolute_difference_as_percent_of_the_mean_size": 25.0, "mean_absolute_difference_in_changes_between_members_as_percent_of_their_mean_size": 58.6}}}, {"quantity": "heaped less flat, for the whole cluster (positive if flat is lower), in eV", "methods_and_checks": ["Slab DFT in our DFT code, on the lowest flat and heaped clusters that a search with learned potentials and DFT found. Each semilocal method relaxed those, and any hybrid's or VASP's values are single points. A positive binding is a gain. One that breaks or much stretches a bond of the slab counts as reacted, and is used only where no other was found, or where most clusters react. A cluster is heaped if an atom sits on top of others, or stands over 1.2 Å above one and clearly further from the slab, so an upright one counts. Any other is called flat, and can be tilted, puckered or even three-dimensional. Either may be a saddle. This method missed our own marks against measurements. In r²SCAN+rVV10, dimers' binding on metals had a median error of 47% (0.09 eV; always guessing the measured median gives 34%), too strong in 6 of 14, with the right sign in 10 of 11 changes over 0.1 eV. Lone atoms' binding, nearly all on metals, had a median error of 26% (0.53 eV; always guessing the measured median gives 15%), too strong in 21 of 26, with the right sign in 48 of 62 changes over 0.1 eV. Whether the flat cluster of six is the lower gave the observed wetting in 50 of 59 pairs, and wrongly said 'wets' in 9 and 'does not wet' in 0, while guessing that metals alone are wetted gets 50. No nitride, silica or passivated face was among these. The search can miss a form's lowest cluster, and the slab, its mesh or a sheet's cell can be too small. A search of twice the effort from another seed, on 25 random pairs whose surface mostly stays intact, ended over 0.1 eV lower for 8 of 129 structures and as much higher for 1 (by at most 1.2 eV, or 11% of that one's binding against free atoms). It found 6 forms that the first hadn't, and missed 3. With a denser mesh (and a metal one layer thicker) or a wider sheet, the binding per atom of 12 clusters of four against free atoms moved by at most 0.09 eV (2%). Heaped less flat moved by at most 0.11 eV (10% of its mean size), but for one case whose new search missed the lowest heap, by 2.0 eV."], "members": [{"member": "4 atoms", "r²SCAN+rVV10": 0.67, "RPBE": 0.54, "PBEsol": 0.66, "r²SCAN+rVV10 in VASP": 0.68}, {"member": "5 atoms", "r²SCAN+rVV10": 0.47, "RPBE": 0.42, "PBEsol": 0.53}, {"member": "6 atoms", "r²SCAN+rVV10": 0.62, "RPBE": 0.49, "PBEsol": 0.65}], "agreement": {"margin": 0.05, "all methods": {"on_each_member's_sign": {"agree": 3, "disagree": 0}, "on_each_pair's_order": {"agree": 2, "disagree": 0, "too_close_to_tell": 1}}, "RPBE against r²SCAN+rVV10": {"on_each_member's_sign": {"agree": 3, "disagree": 0}, "on_each_pair's_order": {"agree": 2, "disagree": 0, "too_close_to_tell": 1}, "mean_difference": -0.103, "mean_absolute_difference_as_percent_of_the_mean_size": 17.6, "mean_absolute_difference_in_changes_between_members_as_percent_of_their_mean_size": 40.0}, "PBEsol against r²SCAN+rVV10": {"on_each_member's_sign": {"agree": 3, "disagree": 0}, "on_each_pair's_order": {"agree": 2, "disagree": 0, "too_close_to_tell": 1}, "mean_difference": 0.0267, "mean_absolute_difference_as_percent_of_the_mean_size": 5.7, "mean_absolute_difference_in_changes_between_members_as_percent_of_their_mean_size": 35.0}}}]}